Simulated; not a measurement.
{"formula": "Hf3MoB4", "space_group": "Pm", "property": "orbital make-up of the electronic states", "method": {"name": "r²SCAN, with Löwdin's projections of the states", "program": "our DFT code", "known_error": "In our tests on 61 crystals, our DFT code and VASP agreed within 0.05 eV on a centre and 1 point on a share nine times in ten, but another choice of orbitals often changes a share by 10 to 60% of itself, and typically moves a centre by 0.1 eV, or by 0.3 for an early metal's d and 0.7 for a metal's p."}, "notes": ["Our DFT code projects the states on free atoms' orbitals, made orthogonal by Löwdin's method, and our own script averages over energy, so counts and shares are approximate.", "A shell's centre is the mean energy of the middle 80% of its filled states, over all its element's atoms, and its marks are the means around their 10% and 90% points. Its count includes its share of the bonds, so a formally empty shell has one too.", "Energies are from the Fermi level, and states are counted down to −17 eV. A shell may have gaps between its marks, so its centre is a mean and needn't be a level. Weight in a distant band can pull a mark far out, and the centre too.", "Densities of states are of both spins, and are converged to about 5%, except beside narrow peaks and in dips. Those at the Fermi level are averaged over about 0.1 eV, so beside a steep edge they take in its tail.", "The rest of the states lies in shells that aren't named, such as most elements' outer s, or in no orbital, as between the atoms. Most metals' empty p shells aren't projected on, so their neighbours' counts and shares take in part of that weight.", "These states are calculated without spin–orbit coupling, which would split Hf 5d."], "values": {"filled_shells": {"Hf 5d": {"electrons_per_atom": 3.0, "centre_eV": -2.52, "lower_mark_eV": -7.1, "upper_mark_eV": -0.5}, "Mo 4d": {"electrons_per_atom": 5.1, "centre_eV": -2.47, "lower_mark_eV": -6.0, "upper_mark_eV": -0.5}, "B 2p": {"electrons_per_atom": 2.5, "centre_eV": -3.7, "lower_mark_eV": -7.9, "upper_mark_eV": -1.4}}, "states_at_the_fermi_level_per_eV_per_atom": 0.34, "mean_states_per_eV_per_atom_in_ranges_from_the_fermi_level": {"−1.5 to 0 eV": 0.52, "−0.3 to 0 eV": 0.37, "0 to 0.3 eV": 0.26, "0 to 1.5 eV": 0.24}, "shares_at_the_fermi_level_percent": {"Hf 5d": 52, "Mo 4d": 31, "B 2p": 12, "the rest": 4}, "states_at_the_fermi_level_per_eV_per_atom_of_its_element": {"Hf 5d": 0.48, "Mo 4d": 0.85, "B 2p": 0.08}}, "structure": {"cell": {"a": 4.826, "b": 3.17, "c": 6.346, "beta": 91.13}, "sites": [["Hf", "1a", 0, 0, 0], ["Hf", "1a", 0.254, 0, 0.484], ["Hf", "1b", 0.5048, 0.5, 0.8415], ["Mo", "1b", 0.7471, 0.5, 0.3505], ["B", "1a", 0.4832, 0, 0.1415], ["B", "1a", 0.775, 0, 0.6295], ["B", "1b", 0.2967, 0.5, 0.1944], ["B", "1b", 0.9695, 0.5, 0.6885]], "relaxed_in": "r²SCAN", "starting_structure": "a guess, made by putting other elements into another crystal's structure, and relaxing or resizing it with learned potentials"}, "ground_state": {"method": "r²SCAN", "program": "our DFT code", "energy_above_hull_meV_per_atom": 62, "magnetic_order": "none"}, "notes_on_the_results": {"notes": ["Within 1.5 eV of the Fermi level the density of states, per eV and atom and averaged over about 0.1 eV, is highest (0.65) at −1.35 eV. Within 1.5 eV of the Fermi level it is lowest (0.18) at +0.75 eV."]}, "run_times": {"this_property": ["Our DFT code, r²SCAN single point with density of states (8 atoms, 528 k-points, 3,234-point k-mesh for the density of states): 83 s on 16 vCPUs (Intel Xeon)."]}}